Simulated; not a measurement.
{"material": "Pm-3m YMg(100) on I4₁/a CaMoO₄(001)", "family": "metals on semiconductors and insulators", "design": {"substrate": "CaMoO4", "film": "YMg", "fit": 1}, "method": "One abrupt interface between two stoichiometric slabs in vacuum, at 0 K, with the film strained to the substrate. Indices are on the axes of each space group's standard setting. Each crystal was relaxed beforehand in r²SCAN+rVV10 in VASP. The learned potential PET-MAD ranked its faces and endings, and with D3 chose the arrangement, and but for magnetic metals and some other magnets set the film's thinning and inner displacements and each slab's far face, which DFT holds as they are. r²SCAN+rVV10 in our DFT code (PAW, 480 eV, dipole correction) relaxed up to 6 Å on each side of the interface, and the same atoms of each slab alone, for up to three pairs of endings. The values are those of the pair with the highest work of separation less the cost of its two cuts, which is the potential's less what the bare slabs gain in DFT. Band edges are those of the unstrained bulk crystals in HSE06, plus any spin–orbit shift from r²SCAN in VASP, lined up by the atoms' potentials in each slab's middle, and followed to the interface along any field there.", "check_against_measurements": {"summary": "The barriers were compared with published measurements on 249 pairs, whatever face was measured and with a pair's two barriers related by its measured gap, and were 0.45 eV off for electrons and 0.53 for holes (root mean square), with the largest misses on wide gaps. Their differences between two substrates under one metal beat predicting none, though for electrons only narrowly without the gaps of over 5 eV, but those between two metals on one substrate didn't: they were 0.44 eV off against 0.38, though 70% of those measured at 0.2 eV or more had the right sign. The works were compared with those of 62 pairs, mostly from liquid drops on ceramics or glass and then raised by 28% (the median by which the solid metals' calculated surface energies exceed their liquids' measured surface tensions), and were 0.76 J/m² too high on average, most of all on nitrides, SiC and diamond, and their differences were worse than predicting none (1.04 against 0.54 J/m²). The dipole is unchecked. Where two metals' barriers were calculated to differ by 0.65 eV or more, the measured difference was typically a third of that, so a ranking of metals is the calculation's, and may not hold in real contacts. The 25 electron barriers that were calculated at 0.6 eV or less, with 1.5 eV or more for holes, were 0.5 eV too low on average. About a fifth of the library was added after this comparison: most of its magnets, ordered alloys and semimetals, every crystal of over 24 atoms, and those with Pr, Nd or a noble gas. Eleven electron barriers with those metals, seven of them Cr's, were then 0.77 eV off, or 0.43 without Cr on BN, which was 2.2 eV too low. Three more were stopped unfinished.", "properties": {"electron barrier": {"bar": "missed, with an error in a change of substrate of 0.63 eV, against a bar of 0.40 and 1.31 for predicting no change", "least_change_taken_as_resolved": "0.65 eV"}, "hole barrier": {"bar": "missed, with an error in a change of substrate of 0.80 eV, against a bar of 0.40 and 1.71 for predicting no change", "least_change_taken_as_resolved": "0.8 eV"}}, "failed": {"a barrier's change between two metals on one substrate": "an error of 0.44 eV, against a bar of 0.40 and 0.38 for predicting no change", "work of separation": "an error in a change of 1.04 J/m², against a bar of 0.45 and 0.54 for predicting no change"}}, "known_limit": "Against measurements of liquid metals on crystals with a gap, this method's works of separation did worse than predicting no change. They are those of ideal, clean faces, and can be many times the measured ones, above all on diamond, SiC and nitrides. Our DFT code often warns that a k-mesh, which is shifted off Γ, lacks the crystal's symmetry. For 107 bulk crystals with that warning, the HSE06 gaps were within 0.1 eV of VASP's. Its effect on the slabs is untested.", "warnings": ["Nothing tests how far the two crystals would react in time, or whether this interface could be grown. Other faces, endings or oxygen contents can give very different values."], "caution": "Some of these results are doubtful; see the notes after them.", "substrate": {"formula": "CaMoO4", "space_group": "I4_1/a", "lattice_lengths_A": [5.209, 5.209, 11.305], "face": "(001)", "cells_in_the_ending": 1, "outer_planes_before_relaxing": "O₂, CaMo at 1.0 Å, O₂ at 1.9 Å, O₂ at 2.8 Å", "on_the_relaxed_bare_face": "each element's outermost atom lies at a depth of 0.0 Å for O, 1.0 Å for Mo and 1.0 Å for Ca", "hse06_gap_eV": 4.82, "r2scan_rvv10_gap_without_spin_orbit_coupling_eV": 3.75, "spin_orbit_coupling_included": true, "bare_ionisation_energy_eV": 8.49, "bare_electron_affinity_eV": 3.67}, "film": {"formula": "YMg", "space_group": "Pm-3m", "lattice_lengths_A": [3.802, 3.802, 3.802], "face": "(100)", "cells_in_the_ending": 1, "outer_planes_before_relaxing": "Y, Mg at 1.9 Å", "on_the_relaxed_bare_face": "each element's outermost atom lies at a depth of 0.0 Å for Y and 1.9 Å for Mg", "note": "The lattice lengths are the unstrained crystal's, and the bare levels the strained film's.", "bare_work_function_eV": 3.04}, "fit": "2 cells of YMg(100) on 1 of CaMoO₄(001), with [01-1] along [100], in 27.1 Å² and 58 atoms; the film is strained by −3.1% and −3.1% in the plane and +4.3% along its normal", "values": {"electron_barrier_eV": 0.31, "hole_barrier_eV": 4.5, "work_of_separation_J_per_m2": 3.31, "shortest_distance_across_A": 2.17, "interface_dipole_eV": -0.94}, "standard_errors": {"electron_barrier_eV": 0.2, "hole_barrier_eV": 0.2, "interface_dipole_eV": 0.2}, "definitions": {"electron_barrier_eV": "The substrate's conduction edge less the Fermi level.", "hole_barrier_eV": "The Fermi level less the substrate's valence edge.", "work_of_separation_J_per_m2": "The energy to part the interface into two relaxed slabs, with the film still strained.", "shortest_distance_across_A": "The shortest distance between an atom of the substrate and one of the film.", "interface_dipole_eV": "How far joining raises the film's levels against the substrate's, from where a common vacuum level puts them.", "standard_errors": "Rough allowances for tied endings, a field in a slab, charge in r²SCAN's bands or a semimetal's gap on the k-mesh. They aren't statistical, and leave out the method's own error."}, "search": ["the learned potential PET-MAD, with D3's dispersion, relaxed 32 placings of 2 pairs of endings, and has a work of separation of 3.54 J/m² for this one", "CaMoO₄ ends, before relaxing and in one cell of its face, in O₂, CaMo at 1.0 Å, O₂ at 1.9 Å, O₂ at 2.8 Å", "YMg ends, before relaxing and in one cell of its face, in Y, Mg at 1.9 Å"], "other_endings": [], "bonding": "shortest distance across 2.17 Å (Y–O, the film's atom first); contacts within 1.17 times their covalent radii and 0.7 Å of both atoms' shortest: Y–O 22.1 per nm² at 2.17–2.22 Å", "structure": {"cell_A": [[5.209, 0.0, 0.0], [0.0, 5.209, 0.0], [0.0, 0.0, 48.0]], "symbols": "O O Ca Mo O O O O Ca Mo O O O O Ca Mo O O O O Ca Mo O O O O Ca Mo O O O O Ca Mo O O O O Ca Mo O O Mg Y Mg Y Mg Y Mg Y Mg Y Mg Y Mg Y Mg Y", "substrate_atoms": 42, "positions_from_the_learned_potential_A": [[0.88, 4.06, 6.74], [4.33, 1.16, 6.74], [2.6, 2.6, 7.77], [5.21, 0.0, 7.71], [3.92, 4.32, 8.62], [1.28, 0.89, 8.62], [1.26, 3.45, 9.56], [3.96, 1.76, 9.55], [2.6, 0.0, 10.49], [5.21, 2.6, 10.5], [4.41, 3.85, 11.47], [0.8, 1.36, 11.47], [3.4, 1.34, 12.38], [1.81, 3.87, 12.38], [0.0, 0.0, 13.35], [2.6, 2.6, 13.35], [1.34, 1.81, 14.31], [3.87, 3.4, 14.31], [3.87, 0.8, 15.2], [1.34, 4.41, 15.2], [0.0, 2.6, 16.17], [2.6, 0.0, 16.17], [1.81, 1.26, 17.14], [3.4, 3.95, 17.14], [0.8, 3.95, 18.03], [4.41, 1.26, 18.03], [2.6, 2.6, 19.0], [0.0, 0.0, 19.0], [3.95, 4.41, 19.97], [1.26, 0.8, 19.97], [1.29, 3.43, 20.84], [3.85, 1.83, 21.05], [2.57, 5.15, 21.75], [0.01, 2.69, 21.81], [4.53, 4.0, 22.79], [0.83, 1.47, 22.81], [4.0, 1.65, 25.79], [2.03, 4.05, 23.98], [0.16, 0.19, 24.58], [2.64, 3.06, 25.32], [1.47, 1.55, 25.87], [4.13, 4.18, 26.01], [0.16, 0.27, 41.26], [0.15, 2.88, 39.23], [0.16, 0.27, 37.24], [0.15, 2.88, 35.28], [0.15, 0.27, 33.3], [0.15, 2.87, 31.36], [0.17, 0.24, 29.42], [0.16, 2.78, 27.12], [2.76, 2.88, 41.26], [2.76, 0.27, 39.23], [2.76, 2.88, 37.24], [2.76, 0.27, 35.28], [2.76, 2.88, 33.3], [2.76, 0.28, 31.36], [2.75, 2.9, 29.39], [2.81, 0.31, 27.11]], "relaxed_positions_A": [[0.88, 4.06, 6.74], [4.33, 1.16, 6.74], [2.6, 2.6, 7.77], [5.21, 0.0, 7.71], [3.92, 4.32, 8.62], [1.28, 0.89, 8.62], [1.26, 3.45, 9.56], [3.96, 1.76, 9.55], [2.6, 0.0, 10.49], [5.21, 2.6, 10.5], [4.41, 3.85, 11.47], [0.8, 1.36, 11.47], [3.4, 1.34, 12.38], [1.81, 3.87, 12.38], [0.0, 0.0, 13.35], [2.6, 2.6, 13.35], [1.34, 1.81, 14.31], [3.87, 3.4, 14.31], [3.87, 0.8, 15.2], [1.34, 4.41, 15.2], [0.0, 2.6, 16.17], [2.6, 0.0, 16.17], [1.81, 1.26, 17.14], [3.4, 3.95, 17.14], [0.8, 3.95, 18.03], [4.41, 1.26, 18.03], [2.6, 2.6, 19.0], [0.0, 0.0, 19.0], [3.95, 4.41, 19.97], [1.26, 0.8, 19.97], [1.29, 3.45, 20.79], [3.86, 1.82, 21.0], [2.56, 5.15, 21.79], [0.01, 2.69, 21.78], [4.52, 3.99, 22.76], [0.85, 1.48, 22.77], [3.96, 1.67, 25.75], [2.0, 4.09, 23.92], [0.14, 0.21, 24.55], [2.59, 3.1, 25.3], [1.46, 1.53, 25.86], [4.14, 4.17, 25.95], [0.16, 0.25, 41.28], [0.16, 2.86, 39.25], [0.16, 0.25, 37.26], [0.15, 2.86, 35.3], [0.15, 0.25, 33.32], [0.15, 2.86, 31.4], [0.17, 0.23, 29.42], [0.14, 2.77, 27.07], [2.76, 2.86, 41.28], [2.76, 0.25, 39.25], [2.76, 2.86, 37.26], [2.76, 0.25, 35.3], [2.76, 2.86, 33.32], [2.76, 0.26, 31.4], [2.75, 2.88, 29.38], [2.82, 0.3, 27.07]], "largest_force_eV_per_A": 0.032}, "notes_on_the_results": {"warnings": ["The Fermi level has reached r²SCAN's own conduction band, whose carriers hold it back, so the barriers are less sure. The edges are read just behind the relaxed atoms.", "The joined cell has rearranged, moving an atom of O in CaMoO₄ by 2.2 Å, and another search could end elsewhere."]}, "run_times": ["structure search with the learned potential PET-MAD and D3 (58 atoms): 109 s on 16 vCPUs (Intel Xeon).", "r²SCAN+rVV10 potentials and edges of a bulk crystal in our DFT code (12 atoms): 6 s on 16 vCPUs (AMD EPYC).", "HSE06 band edges of a bulk crystal in our DFT code (12 atoms): 10 s on 16 vCPUs (AMD EPYC).", "r²SCAN+rVV10 relaxation of a slab in our DFT code, 3 runs (16 to 58 atoms): 35 to 102 s each on 16 vCPUs (AMD EPYC, Intel Xeon).", "r²SCAN+rVV10 single point of a slab in our DFT code, 3 runs (16 to 58 atoms): 20 to 131 s each on 16 vCPUs (AMD EPYC, Intel Xeon)."]}